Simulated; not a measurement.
{"material": "Pnma LaGaO₃(001) on P2₁/c La₂Si₂O₇(011)", "family": "junctions of semiconductors and insulators", "design": {"substrate": "La2Si2O7", "film": "LaGaO3", "fit": 1}, "method": "One abrupt interface between two stoichiometric slabs in vacuum, at 0 K, with the film strained to the substrate. Indices are on the axes of each space group's standard setting. Each crystal was relaxed beforehand in r²SCAN+rVV10 in VASP. The learned potential PET-MAD ranked its faces and endings, and with D3 chose the arrangement, and but for magnetic metals and some other magnets set the film's thinning and inner displacements and each slab's far face, which DFT holds as they are. r²SCAN+rVV10 in our DFT code (PAW, 480 eV, dipole correction) relaxed up to 6 Å on each side of the interface, and the same atoms of each slab alone, for up to three pairs of endings. The values are those of the pair with the highest work of separation less the cost of its two cuts, which is the potential's less what the bare slabs gain in DFT. Band edges are those of the unstrained bulk crystals in HSE06, plus any spin–orbit shift from r²SCAN in VASP, lined up by the atoms' potentials in each slab's middle, and followed to the interface along any field there.", "check_against_measurements": {"summary": "The valence offsets were compared with published measurements on 103 pairs, whatever face was measured, and the conduction offsets on 40, many of them derived from measured gaps. They were 0.91 and 0.93 eV off (root mean square). Half of the valence offsets were within 0.38 eV, but 19 missed by over 1 eV, and the worst by 3.9 eV. Sorted afterwards, those with a face that is said to be made neutral by a partly filled plane, or with a warning of a field, did no better than predicting no change, and those with a gap of over 6 eV were about 1.2 eV off. The work and the dipole are unchecked. About a fifth of the library was added after this comparison: most of its magnets, ordered alloys and semimetals, every crystal of over 24 atoms, and those with Pr, Nd or a noble gas.", "properties": {"valence offset": {"bar": "missed, with a mean error in a change of 0.92 eV, against a bar of 0.35 and 1.76 for predicting no change", "least_change_taken_as_resolved": "0.95 eV"}, "conduction offset": {"bar": "missed, with a mean error in a change of 0.70 eV, against a bar of 0.35 and 1.42 for predicting no change", "least_change_taken_as_resolved": "0.95 eV"}}}, "warnings": ["Only those faces of La₂Si₂O₇ that have small cells were tried, so it may have one of lower energy.", "Nothing tests how far the two crystals would react in time, or whether this interface could be grown. Other faces, endings or oxygen contents can give very different values."], "caution": "Some of these results are doubtful; see the notes after them.", "substrate": {"formula": "La2Si2O7", "space_group": "P2_1/c", "lattice_lengths_A": [5.424, 8.746, 14.177], "face": "(011)", "cells_in_the_ending": 1, "outer_planes_before_relaxing": "La, La at 0.4 Å, O₂ at 0.9 Å, O₃ at 1.4 Å (the cut goes through a plane of La₂O, and leaves it partly filled, with La)", "on_the_relaxed_bare_face": "each element's outermost atom lies at a depth of 0.0 Å for La, 0.2 Å for O and 1.2 Å for Si", "hse06_gap_eV": 6.95, "r2scan_rvv10_gap_without_spin_orbit_coupling_eV": 5.57, "spin_orbit_coupling_included": true, "bare_ionisation_energy_eV": 5.21, "bare_electron_affinity_eV": -1.74}, "film": {"formula": "LaGaO3", "space_group": "Pnma", "lattice_lengths_A": [5.491, 7.771, 5.51], "face": "(001)", "cells_in_the_ending": 1, "outer_planes_before_relaxing": "O₂, O at 0.9 Å, La₂Ga₂ at 1.2 Å, O at 1.6 Å (the cut goes through a plane of O₄, and leaves it partly filled, with O₂)", "on_the_relaxed_bare_face": "each element's outermost atom lies at a depth of 0.0 Å for O, 0.9 Å for La and 1.0 Å for Ga", "note": "The lattice lengths are the unstrained crystal's, and the bare levels the strained film's.", "hse06_gap_eV": 5.5, "r2scan_rvv10_gap_without_spin_orbit_coupling_eV": 4.46, "spin_orbit_coupling_included": true, "bare_ionisation_energy_eV": 7.42, "bare_electron_affinity_eV": 1.92}, "fit": "2 cells of LaGaO₃(001) on 1 of La₂Si₂O₇(011), with [100] along [100], in 85.6 Å² and 272 atoms; the film is strained by +1.6% and −1.2% in the plane and −0.3% along its normal", "values": {"valence_offset_eV": 0.11, "conduction_offset_eV": -1.33, "work_of_separation_J_per_m2": 1.22, "shortest_distance_across_A": 2.31, "interface_dipole_eV": 2.33, "alignment": "between types I and II, as the two valence edges are nearly level"}, "standard_errors": {}, "definitions": {"valence_offset_eV": "The film's valence edge less the substrate's.", "conduction_offset_eV": "The film's conduction edge less the substrate's.", "work_of_separation_J_per_m2": "The energy to part the interface into two relaxed slabs, with the film still strained.", "shortest_distance_across_A": "The shortest distance between an atom of the substrate and one of the film.", "interface_dipole_eV": "How far joining raises the film's levels against the substrate's, from where a common vacuum level puts them."}, "search": ["the learned potential PET-MAD, with D3's dispersion, relaxed 32 placings of 2 pairs of endings, and has a work of separation of 1.33 J/m² for this one", "La₂Si₂O₇ ends, before relaxing and in one cell of its face, in La, La at 0.4 Å, O₂ at 0.9 Å, O₃ at 1.4 Å (the cut goes through a plane of La₂O, and leaves it partly filled, with La)", "LaGaO₃ ends, before relaxing and in one cell of its face, in O₂, O at 0.9 Å, La₂Ga₂ at 1.2 Å, O at 1.6 Å (the cut goes through a plane of O₄, and leaves it partly filled, with O₂)"], "other_endings": ["in the same DFT with LaGaO₃ ending in O₂, O at 1.1 Å, La₂Ga₂ at 1.5 Å, O at 1.9 Å (the cut goes through a plane of O₄, and leaves it partly filled, with O₂), which ranks 0.20 J/m² behind: valence offset −0.38 eV, conduction offset −1.83 eV, dipole +1.96 eV and work of separation 1.03 J/m², with a bare ionisation energy of 7.55 eV for LaGaO₃ and O–La nearest across (its joined cell's furthest atom, of La, moved 1.31 Å; less sure, for states deep in a bare slab's gap and a rearranged joined cell)"], "bonding": "shortest distance across 2.31 Å (O–La, the film's atom first); contacts within 1.17 times their covalent radii and 0.7 Å of both atoms' shortest: O–La 7.0 per nm² at 2.31–2.87 Å, La–O 4.7 per nm² at 2.41–2.64 Å", "structure": {"cell_A": [[5.424, 0.0, 0.0], [-0.094, 15.782, 0.0], [0.0, 0.0, 56.0]], "symbols": "La La O O O O O La O Si O O Si O Si Si O O O La O O O O La O O O Si Si O Si O O Si O La O O O O O La La La La O O O O O La O Si O O Si O Si Si O O O La O O O O La O O O Si Si O Si O O Si O La O O O O O La La La La O O O O O La O Si O O Si O Si Si O O O La O O O O La O O O Si Si O Si O O Si O La O O O O O La La O O O La Ga Ga La O O O O O O La Ga Ga La O O O O O O La Ga Ga La O O O O O O La Ga Ga La O O O O O O La Ga Ga La O O O O O O La Ga Ga La O O O O O O La Ga Ga La O O O O O O La Ga Ga La O O O O O O La Ga Ga La O O O O O O La Ga Ga La O O O O O O La Ga Ga La O O O O O O La Ga Ga La O O O O O O La Ga Ga La O O O O O O La Ga Ga La O O O", "substrate_atoms": 132, "positions_from_the_learned_potential_A": [[4.16, 8.81, 7.51], [4.36, 2.79, 7.72], [2.6, 10.46, 7.73], [-0.06, 10.71, 8.09], [1.25, 2.45, 7.94], [4.0, 0.8, 8.33], [0.51, 7.66, 8.17], [3.93, 12.67, 8.72], [2.92, 4.25, 8.91], [1.4, 10.67, 8.82], [3.04, 7.55, 9.03], [0.16, 4.46, 8.99], [1.49, 3.54, 9.12], [5.3, 14.54, 9.39], [1.48, 7.85, 9.46], [4.06, 15.57, 9.58], [1.75, 12.05, 9.55], [2.79, 14.56, 9.71], [1.4, 9.43, 9.89], [4.2, 5.78, 10.36], [1.45, 2.93, 10.66], [1.0, 6.94, 10.69], [4.53, 12.32, 10.81], [4.27, 0.71, 10.92], [1.28, 13.65, 11.3], [3.96, 10.02, 11.88], [2.75, 4.85, 12.05], [3.74, 7.36, 12.13], [1.52, 3.78, 12.05], [4.14, 11.61, 12.19], [0.16, 4.64, 12.33], [4.21, 0.27, 12.47], [-0.08, 15.01, 12.82], [2.79, 12.22, 12.86], [3.97, 8.76, 12.87], [2.75, 15.26, 12.9], [1.4, 6.82, 13.03], [-0.04, 11.92, 13.19], [1.87, 2.88, 13.34], [4.5, 1.54, 13.43], [5.34, 8.67, 13.77], [2.75, 8.84, 13.97], [4.08, 3.81, 14.16], [1.36, 0.88, 14.32], [4.07, 13.66, 14.6], [1.35, 10.73, 14.76], [2.68, 5.7, 14.95], [0.09, 5.87, 15.16], [0.93, 13.0, 15.49], [3.55, 11.66, 15.58], [0.04, 2.62, 15.73], [4.02, 7.72, 15.9], [2.58, 15.06, 16.02], [1.45, 5.78, 16.05], [2.63, 2.32, 16.06], [-0.01, 15.32, 16.1], [1.21, 14.27, 16.45], [5.3, 9.88, 16.55], [1.28, 2.92, 16.74], [3.94, 10.74, 16.85], [1.74, 7.15, 16.85], [2.71, 9.69, 16.96], [1.45, 4.51, 17.05], [4.11, 0.99, 17.54], [1.22, 13.83, 18.01], [0.89, 2.11, 18.08], [4.54, 7.59, 18.12], [4.11, 11.64, 18.19], [1.32, 8.71, 18.66], [3.98, 5.18, 19.15], [2.71, 0.0, 19.24], [3.69, 2.54, 19.35], [1.39, 14.73, 19.35], [4.15, 6.77, 19.46], [0.03, 15.59, 19.65], [4.12, 11.21, 19.76], [5.34, 10.16, 20.1], [2.79, 7.38, 20.14], [3.97, 3.91, 20.15], [2.75, 10.42, 20.18], [1.4, 1.97, 20.31], [5.38, 7.08, 20.47], [1.78, 13.81, 20.62], [4.4, 12.47, 20.71], [5.34, 3.82, 21.05], [2.75, 3.99, 21.25], [3.98, 14.75, 21.44], [1.26, 11.81, 21.6], [4.07, 8.82, 21.88], [1.35, 5.88, 22.04], [2.68, 0.85, 22.23], [0.09, 1.02, 22.44], [0.93, 8.15, 22.77], [3.55, 6.81, 22.86], [-0.05, 13.55, 23.01], [4.02, 2.88, 23.18], [2.58, 10.21, 23.3], [1.45, 0.9, 23.32], [2.53, 13.24, 23.35], [-0.03, 10.49, 23.18], [1.16, 9.47, 23.7], [5.32, 5.1, 23.84], [1.17, 13.8, 24.06], [3.96, 5.95, 24.16], [1.77, 2.27, 24.07], [2.78, 4.83, 24.13], [1.33, 15.41, 24.34], [3.99, 11.84, 24.74], [0.88, 9.32, 25.27], [0.79, 12.9, 25.35], [4.66, 2.55, 25.42], [4.04, 6.82, 25.53], [1.29, 3.96, 25.75], [3.73, 0.35, 26.61], [2.67, 10.83, 26.49], [3.52, 13.49, 26.4], [1.49, 9.73, 26.75], [4.05, 1.98, 26.78], [0.35, 10.58, 27.62], [4.05, 6.12, 27.05], [-0.02, 5.25, 27.06], [2.59, 2.53, 27.15], [4.05, 14.7, 27.3], [2.69, 5.28, 27.13], [1.55, 12.68, 27.61], [5.05, 2.13, 28.04], [1.96, 8.43, 27.5], [4.15, 6.96, 28.46], [0.21, 14.67, 27.57], [3.18, 14.64, 28.7], [1.36, 6.57, 28.55], [1.56, 0.75, 28.17], [3.75, 0.58, 48.49], [3.72, 4.44, 48.49], [1.67, 14.34, 47.84], [4.7, 2.52, 47.58], [2.14, 4.55, 47.46], [2.17, 0.47, 47.47], [4.58, 14.35, 47.58], [1.88, 2.5, 47.38], [0.52, 0.39, 46.36], [0.43, 12.51, 46.38], [3.17, 0.24, 45.87], [3.09, 12.64, 45.86], [4.58, 2.5, 45.15], [1.78, 14.34, 44.79], [4.7, 4.46, 44.78], [4.72, 0.54, 44.78], [2.05, 2.5, 44.8], [4.74, 14.34, 44.45], [0.78, 0.83, 43.55], [0.77, 4.17, 43.56], [3.51, 0.79, 43.24], [3.5, 4.21, 43.23], [1.95, 14.34, 42.38], [4.8, 2.5, 42.05], [1.97, 4.47, 42.02], [1.99, 0.53, 42.02], [4.51, 14.34, 42.0], [1.94, 2.5, 41.66], [0.48, 0.26, 40.81], [0.39, 12.63, 40.82], [3.19, 0.26, 40.49], [3.11, 12.63, 40.48], [4.65, 2.5, 39.63], [1.8, 14.34, 39.3], [4.68, 4.47, 39.27], [4.7, 0.53, 39.28], [2.09, 2.5, 39.25], [4.66, 14.34, 38.92], [0.79, 0.79, 38.06], [0.78, 4.21, 38.07], [3.51, 0.79, 37.74], [3.5, 4.21, 37.73], [1.95, 14.34, 36.89], [4.8, 2.5, 36.55], [1.97, 4.47, 36.53], [1.99, 0.53, 36.53], [4.51, 14.34, 36.5], [1.94, 2.5, 36.17], [0.44, 0.25, 35.38], [0.38, 12.62, 35.35], [3.2, 0.29, 34.97], [3.12, 12.58, 34.93], [4.64, 2.51, 34.16], [1.76, 14.33, 33.9], [4.7, 4.45, 33.74], [4.71, 0.55, 33.75], [2.17, 2.54, 33.83], [4.66, 14.33, 33.4], [0.96, 0.77, 32.85], [0.89, 4.25, 32.72], [3.67, 0.81, 32.08], [3.58, 4.17, 32.06], [2.07, 14.36, 31.42], [4.71, 2.56, 30.51], [1.87, 4.35, 31.13], [1.94, 0.55, 31.32], [4.54, 14.29, 30.94], [2.13, 2.42, 30.48], [0.44, 0.39, 30.16], [0.48, 12.56, 29.86], [3.7, 8.47, 48.49], [3.67, 12.33, 48.49], [1.72, 6.45, 47.84], [4.65, 10.41, 47.58], [2.09, 12.44, 47.46], [2.12, 8.36, 47.47], [4.63, 6.46, 47.58], [1.83, 10.39, 47.38], [0.47, 8.28, 46.36], [0.48, 4.62, 46.38], [3.13, 8.14, 45.87], [3.13, 4.75, 45.86], [4.54, 10.39, 45.15], [1.83, 6.45, 44.79], [4.65, 12.35, 44.78], [4.67, 8.43, 44.78], [2.0, 10.39, 44.8], [4.79, 6.44, 44.45], [0.74, 8.72, 43.55], [0.73, 12.06, 43.56], [3.46, 8.68, 43.24], [3.45, 12.1, 43.23], [2.0, 6.45, 42.38], [4.76, 10.39, 42.05], [1.92, 12.36, 42.02], [1.95, 8.42, 42.02], [4.56, 6.45, 42.0], [1.89, 10.39, 41.66], [0.43, 8.16, 40.81], [0.44, 4.74, 40.82], [3.15, 8.16, 40.49], [3.15, 4.74, 40.48], [4.61, 10.39, 39.63], [1.85, 6.45, 39.3], [4.64, 12.37, 39.27], [4.66, 8.42, 39.28], [2.05, 10.39, 39.25], [4.71, 6.45, 38.92], [0.75, 8.68, 38.06], [0.74, 12.1, 38.07], [3.46, 8.68, 37.74], [3.45, 12.1, 37.73], [2.0, 6.45, 36.89], [4.76, 10.39, 36.55], [1.92, 12.36, 36.53], [1.95, 8.42, 36.53], [4.56, 6.45, 36.5], [1.89, 10.39, 36.17], [0.41, 8.15, 35.35], [0.45, 4.76, 35.33], [3.14, 8.19, 34.93], [3.17, 4.73, 34.96], [4.59, 10.39, 34.11], [1.83, 6.45, 33.83], [4.64, 12.33, 33.67], [4.68, 8.47, 33.71], [2.09, 10.42, 33.83], [4.69, 6.45, 33.42], [0.96, 8.56, 32.81], [0.9, 12.2, 32.77], [3.63, 8.68, 31.93], [3.63, 12.11, 31.9], [2.16, 6.35, 31.11], [4.91, 10.34, 29.9], [1.86, 12.32, 31.19], [1.91, 8.67, 31.2], [4.53, 6.47, 31.0], [1.89, 10.47, 30.56], [0.48, 8.29, 30.09], [0.38, 4.61, 30.01]], "relaxed_positions_A": [[4.16, 8.81, 7.51], [4.36, 2.79, 7.72], [2.6, 10.46, 7.73], [-0.06, 10.71, 8.09], [1.25, 2.45, 7.94], [4.0, 0.8, 8.33], [0.51, 7.66, 8.17], [3.93, 12.67, 8.72], [2.92, 4.25, 8.91], [1.4, 10.67, 8.82], [3.04, 7.55, 9.03], [0.16, 4.46, 8.99], [1.49, 3.54, 9.12], [5.3, 14.54, 9.39], [1.48, 7.85, 9.46], [4.06, 15.57, 9.58], [1.75, 12.05, 9.55], [2.79, 14.56, 9.71], [1.4, 9.43, 9.89], [4.2, 5.78, 10.36], [1.45, 2.93, 10.66], [1.0, 6.94, 10.69], [4.53, 12.32, 10.81], [4.27, 0.71, 10.92], [1.28, 13.65, 11.3], [3.96, 10.02, 11.88], [2.75, 4.85, 12.05], [3.74, 7.36, 12.13], [1.52, 3.78, 12.05], [4.14, 11.61, 12.19], [0.16, 4.64, 12.33], [4.21, 0.27, 12.47], [-0.08, 15.01, 12.82], [2.79, 12.22, 12.86], [3.97, 8.76, 12.87], [2.75, 15.26, 12.9], [1.4, 6.82, 13.03], [-0.04, 11.92, 13.19], [1.87, 2.88, 13.34], [4.5, 1.54, 13.43], [5.34, 8.67, 13.77], [2.75, 8.84, 13.97], [4.08, 3.81, 14.16], [1.36, 0.88, 14.32], [4.07, 13.66, 14.6], [1.35, 10.73, 14.76], [2.68, 5.7, 14.95], [0.09, 5.87, 15.16], [0.93, 13.0, 15.49], [3.55, 11.66, 15.58], [0.04, 2.62, 15.73], [4.02, 7.72, 15.9], [2.58, 15.06, 16.02], [1.45, 5.78, 16.05], [2.63, 2.32, 16.06], [-0.01, 15.32, 16.1], [1.21, 14.27, 16.45], [5.3, 9.88, 16.55], [1.28, 2.92, 16.74], [3.94, 10.74, 16.85], [1.74, 7.15, 16.85], [2.71, 9.69, 16.96], [1.45, 4.51, 17.05], [4.11, 0.99, 17.54], [1.22, 13.83, 18.01], [0.89, 2.11, 18.08], [4.54, 7.59, 18.12], [4.11, 11.64, 18.19], [1.32, 8.71, 18.66], [3.98, 5.18, 19.15], [2.71, 0.0, 19.24], [3.69, 2.54, 19.35], [1.39, 14.73, 19.35], [4.15, 6.77, 19.46], [0.03, 15.59, 19.65], [4.12, 11.21, 19.76], [5.34, 10.16, 20.1], [2.79, 7.38, 20.14], [3.97, 3.91, 20.15], [2.75, 10.42, 20.18], [1.4, 1.97, 20.31], [5.38, 7.08, 20.47], [1.78, 13.81, 20.62], [4.4, 12.47, 20.71], [5.34, 3.82, 21.05], [2.75, 3.99, 21.25], [3.98, 14.75, 21.44], [1.26, 11.81, 21.6], [4.07, 8.82, 21.88], [1.35, 5.88, 22.04], [2.68, 0.85, 22.23], [0.09, 1.02, 22.44], [0.93, 8.15, 22.77], [3.55, 6.81, 22.86], [-0.05, 13.55, 23.01], [4.02, 2.88, 23.18], [2.58, 10.21, 23.3], [1.45, 0.9, 23.32], [2.53, 13.25, 23.35], [-0.03, 10.49, 23.21], [1.17, 9.46, 23.7], [5.32, 5.1, 23.87], [1.17, 13.81, 24.06], [3.95, 5.96, 24.17], [1.77, 2.28, 24.07], [2.78, 4.83, 24.14], [1.33, 15.42, 24.35], [3.98, 11.86, 24.72], [0.93, 9.28, 25.28], [0.79, 12.91, 25.35], [4.65, 2.55, 25.45], [4.01, 6.83, 25.55], [1.29, 3.97, 25.73], [3.7, 0.33, 26.62], [2.69, 10.83, 26.52], [3.53, 13.47, 26.45], [1.51, 9.72, 26.75], [4.02, 1.96, 26.79], [0.35, 10.57, 27.6], [4.06, 6.13, 27.07], [0.0, 5.29, 27.06], [2.56, 2.52, 27.15], [4.04, 14.7, 27.33], [2.72, 5.25, 27.16], [1.53, 12.7, 27.59], [5.0, 2.09, 28.08], [1.96, 8.44, 27.56], [4.15, 6.95, 28.49], [0.19, 14.69, 27.61], [3.16, 14.64, 28.73], [1.38, 6.55, 28.56], [1.56, 0.76, 28.22], [3.76, 0.57, 48.51], [3.73, 4.43, 48.51], [1.68, 14.33, 47.86], [4.71, 2.51, 47.6], [2.15, 4.54, 47.49], [2.18, 0.46, 47.49], [4.59, 14.34, 47.6], [1.89, 2.49, 47.41], [0.53, 0.38, 46.38], [0.44, 12.5, 46.4], [3.18, 0.23, 45.89], [3.1, 12.63, 45.88], [4.59, 2.49, 45.17], [1.79, 14.33, 44.81], [4.71, 4.45, 44.8], [4.73, 0.53, 44.8], [2.06, 2.49, 44.82], [4.75, 14.32, 44.47], [0.79, 0.81, 43.57], [0.78, 4.16, 43.59], [3.52, 0.78, 43.26], [3.51, 4.2, 43.25], [1.96, 14.33, 42.4], [4.81, 2.49, 42.07], [1.98, 4.46, 42.05], [2.0, 0.52, 42.04], [4.52, 14.33, 42.02], [1.95, 2.49, 41.69], [0.49, 0.25, 40.83], [0.41, 12.62, 40.84], [3.2, 0.25, 40.51], [3.12, 12.62, 40.5], [4.66, 2.49, 39.66], [1.81, 14.33, 39.32], [4.69, 4.46, 39.3], [4.71, 0.52, 39.3], [2.1, 2.49, 39.27], [4.67, 14.33, 38.94], [0.8, 0.78, 38.08], [0.79, 4.2, 38.09], [3.52, 0.78, 37.76], [3.51, 4.2, 37.75], [1.96, 14.33, 36.91], [4.81, 2.49, 36.57], [1.98, 4.46, 36.55], [2.0, 0.52, 36.55], [4.52, 14.33, 36.52], [1.95, 2.49, 36.19], [0.45, 0.24, 35.4], [0.39, 12.61, 35.37], [3.2, 0.28, 35.0], [3.13, 12.58, 34.96], [4.65, 2.5, 34.18], [1.78, 14.31, 33.9], [4.7, 4.44, 33.77], [4.71, 0.53, 33.78], [2.17, 2.52, 33.85], [4.66, 14.33, 33.42], [0.96, 0.76, 32.88], [0.9, 4.24, 32.75], [3.65, 0.81, 32.11], [3.57, 4.16, 32.09], [2.05, 14.34, 31.44], [4.71, 2.54, 30.53], [1.86, 4.34, 31.15], [1.93, 0.53, 31.34], [4.53, 14.27, 30.96], [2.13, 2.41, 30.5], [0.43, 0.39, 30.21], [0.46, 12.52, 29.87], [3.71, 8.46, 48.51], [3.68, 12.32, 48.51], [1.73, 6.44, 47.86], [4.67, 10.4, 47.6], [2.1, 12.43, 47.49], [2.13, 8.35, 47.49], [4.64, 6.45, 47.6], [1.84, 10.38, 47.41], [0.48, 8.27, 46.38], [0.49, 4.61, 46.4], [3.14, 8.12, 45.89], [3.14, 4.73, 45.88], [4.55, 10.38, 45.17], [1.84, 6.44, 44.81], [4.66, 12.34, 44.8], [4.68, 8.42, 44.8], [2.01, 10.38, 44.82], [4.8, 6.43, 44.47], [0.75, 8.71, 43.57], [0.74, 12.05, 43.59], [3.47, 8.67, 43.26], [3.46, 12.09, 43.25], [2.01, 6.44, 42.4], [4.77, 10.38, 42.07], [1.93, 12.35, 42.05], [1.96, 8.41, 42.04], [4.57, 6.44, 42.02], [1.9, 10.38, 41.69], [0.44, 8.14, 40.83], [0.45, 4.73, 40.84], [3.16, 8.14, 40.51], [3.16, 4.73, 40.5], [4.62, 10.38, 39.66], [1.86, 6.44, 39.32], [4.65, 12.35, 39.3], [4.67, 8.41, 39.3], [2.06, 10.38, 39.27], [4.72, 6.44, 38.94], [0.76, 8.67, 38.08], [0.75, 12.09, 38.09], [3.47, 8.67, 37.76], [3.46, 12.09, 37.75], [2.01, 6.44, 36.91], [4.77, 10.38, 36.57], [1.93, 12.35, 36.55], [1.96, 8.41, 36.55], [4.57, 6.44, 36.52], [1.9, 10.38, 36.19], [0.41, 8.14, 35.38], [0.46, 4.75, 35.36], [3.15, 8.17, 34.96], [3.18, 4.72, 34.98], [4.6, 10.38, 34.14], [1.85, 6.44, 33.84], [4.64, 12.33, 33.7], [4.69, 8.45, 33.74], [2.11, 10.41, 33.84], [4.69, 6.44, 33.44], [0.96, 8.55, 32.82], [0.89, 12.18, 32.78], [3.62, 8.66, 31.98], [3.6, 12.11, 31.97], [2.17, 6.33, 31.12], [4.91, 10.3, 29.82], [1.84, 12.29, 31.2], [1.91, 8.67, 31.22], [4.54, 6.46, 31.04], [1.92, 10.46, 30.55], [0.49, 8.27, 30.12], [0.37, 4.6, 30.05]], "largest_force_eV_per_A": 0.074}, "notes_on_the_results": {"warnings": ["Alone, the slab of La₂Si₂O₇ has states deep in its gap, as a face that isn't fully reconstructed does. Its bare levels, the dipole and the work may therefore be far from a real surface's, and so may the line-up where the crystals hardly bond.", "LaGaO₃'s bare levels, and so the dipole, are those of its partly filled plane, and may be far from a real surface's. So may the line-up, where the crystals hardly bond.", "The joined cell has rearranged, moving an atom of La in LaGaO₃ by 1.3 Å, and another search could end elsewhere."]}, "run_times": ["structure search with the learned potential PET-MAD and D3 (272 atoms): 785 s on 16 vCPUs (AMD EPYC).", "r²SCAN+rVV10 potentials and edges of a bulk crystal in our DFT code, 2 runs (20 to 44 atoms): 6 to 11 s each on 16 vCPUs (AMD EPYC).", "HSE06 band edges of a bulk crystal in our DFT code, 2 runs (20 to 44 atoms): 12 to 19 s each on 60 vCPUs (AMD EPYC).", "r²SCAN+rVV10 relaxation of a slab in our DFT code, 5 runs (132 to 272 atoms): 242 to 2,425 s each on 16 vCPUs (AMD EPYC, Intel Xeon).", "r²SCAN+rVV10 single point of a slab in our DFT code, 5 runs (132 to 272 atoms): 90 to 521 s each on 16 vCPUs (Intel Xeon)."]}